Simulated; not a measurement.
{"formula": "ZrGeF6", "space_group": "Cmme", "property": "orbital make-up of the electronic states", "method": {"name": "r²SCAN+rVV10, with Löwdin's projections of the states", "program": "our DFT code", "known_error": "In our tests on 61 crystals, our DFT code and VASP agreed within 0.05 eV on a centre and 1 point on a share nine times in ten, but another choice of orbitals often changes a share by 10 to 60% of itself, and typically moves a centre by 0.1 eV, or by 0.3 for an early metal's d and 0.7 for a metal's p."}, "notes": ["Our DFT code projects the states on free atoms' orbitals, made orthogonal by Löwdin's method, and our own script averages over energy, so counts and shares are approximate.", "A shell's centre is the mean energy of the middle 80% of its filled states, over all its element's atoms, and its marks are the means around their 10% and 90% points. Its count includes its share of the bonds, so a formally empty shell has one too.", "What a shell has below the lowest energy that is counted, as in the 2s bands of N, O and F, is left out, so its count can be short.", "Energies are from the valence-band top, and states are counted down to −12 eV, or −17 for Ge 4s. A shell may have gaps between its marks, so its centre is a mean and needn't be a level. Weight in a distant band can pull a mark far out, and the centre too.", "The shares of the highest filled and the lowest empty state are means over any states that are degenerate with them. Those within 0.3 eV can differ, since a flatter band nearby can outweigh that state.", "The rest of the states lies in shells that aren't named, such as most elements' outer s, or in no orbital, as between the atoms. Most metals' empty p shells aren't projected on, so their neighbours' counts and shares take in part of that weight.", "The remaining notes are on the crystal's structure and ground state.", "The gap of a halide in r²SCAN+rVV10 is typically 25 to 35% too narrow, by our tests."], "caution": "The crystal's structure or ground state is in some doubt; see the notes after the results.", "values": {"filled_shells": {"Zr 4d": {"electrons_per_atom": 1.5, "centre_eV": -4.71, "lower_mark_eV": -5.9, "upper_mark_eV": -2.6}, "Ge 4s": {"electrons_per_atom": 1.8, "centre_eV": -3.38, "lower_mark_eV": -7.8, "upper_mark_eV": -0.2}, "Ge 4p": {"electrons_per_atom": 0.8, "centre_eV": -3.88, "lower_mark_eV": -5.8, "upper_mark_eV": -0.3}, "F 2p": {"electrons_per_atom": 5.5, "centre_eV": -3.54, "lower_mark_eV": -5.5, "upper_mark_eV": -2.2}}, "shares_within_0.3_eV_of_the_valence_band_top_percent": {"Ge 4s": 47, "F 2p": 39, "Ge 4p": 10, "Zr 4d": 2, "the rest": 3}, "shares_within_0.3_eV_of_the_conduction_band_bottom_percent": {"Zr 4d": 81, "F 2p": 11, "Ge 4p": 4, "the rest": 3}, "shares_of_the_highest_filled_state_percent": {"F 2p": 46, "Ge 4s": 43, "Ge 4p": 9, "the rest": 2}, "shares_of_the_lowest_empty_state_percent": {"Zr 4d": 86, "F 2p": 11, "the rest": 3}}, "structure": {"cell": {"a": 7.236, "b": 11.092, "c": 5.272}, "sites": [["Zr", "4a", 0.25, 0, 0], ["Ge", "4g", 0, 0.25, 0.4365], ["F", "8m", 0, 0.0664, 0.8252], ["F", "16o", 0.1766, 0.1358, 0.2495]], "relaxed_in": "r²SCAN+rVV10", "starting_structure": "a guess, made by putting other elements into another crystal's structure, and relaxing or resizing it with learned potentials"}, "ground_state": {"method": "r²SCAN+rVV10", "program": "our DFT code", "energy_above_hull_meV_per_atom": 43, "magnetic_order": "none"}, "notes_on_the_results": {"notes": ["The remaining notes are on the crystal's structure and ground state.", "Another structure of this formula, one built by analogy with a form of ZrSnF₆, in space group P2/c, lies 25 meV per atom below the crystal."]}, "run_times": {"this_property": ["Our DFT code, r²SCAN+rVV10 single point with density of states (16 atoms, 80 k-points, 891-point k-mesh for the density of states): 19 s on 16 vCPUs (AMD EPYC)."]}}